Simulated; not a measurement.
{"material": "amorphous Si₄₇Sr₄₁Ta₁₂ oxynitride with 18% N", "family": "silicate, aluminate and oxynitride glasses", "design": {"Al": 0, "Mg": 0, "Sr": 41, "La": 0, "Y": 0, "Sc": 0, "Ta": 12, "Ti": 0, "nitrogen": 18}, "nominal_atomic_percent": {"Si": 18.7, "Sr": 16.31, "Ta": 4.77, "O": 49.38, "N": 10.84}, "method": "One small cell of this glass, which a learned potential quenched from the melt. r²SCAN in the DFT code relaxed the atoms without spin, in a cell whose volume the potential had set, and HSE06 was run on the result. A gap lies between a cell's highest filled and lowest empty levels at Γ, so tail and defect states count. The formation energy is from the elements' crystals and O₂ and N₂ molecules, with no correction. The quench is many orders of magnitude faster than any real melt's, and the glass has no hydrogen or pores, so a deposited film may be denser or lighter. This composition may crystallise, unmix or lose nitrogen when it is really melted.", "check_against_measurements": "None of these values has been checked against measurements.", "atoms_in_the_cell": {"N": 8, "O": 39, "Si": 14, "Sr": 13, "Ta": 4}, "shows_crystalline_order": false, "formation_energy_ev_per_atom": -2.793, "r2scan_gap_ev": 3.733, "hse06_gap_ev": 4.69, "relaxation": {"converged": true, "steps": 9, "energy_change_ev": -0.213, "largest_force_left_ev_per_angstrom": 0.066}, "structure_from_the_learned_potential": {"cubic_cell_side_angstrom": 10.551, "positions_angstrom": {"N": [[5.579, 1.468, 3.43], [9.218, 3.156, 2.697], [2.302, 2.318, 9.56], [6.408, 6.871, 1.766], [3.784, 2.127, 5.62], [7.075, 2.257, 1.03], [6.609, 1.895, 6.055], [8.273, 0.739, 3.969]], "O": [[3.439, 10.353, 9.433], [4.661, 7.57, 5.521], [9.8, 6.063, 5.698], [1.014, 0.374, 7.076], [1.204, 7.906, 6.17], [4.743, 1.681, 8.218], [6.543, 6.722, 7.509], [8.293, 2.677, 8.006], [7.932, 7.851, 5.808], [7.319, 9.46, 1.965], [1.331, 4.741, 0.148], [5.509, 9.011, 0.151], [7.983, 8.069, 10.371], [5.625, 9.484, 7.693], [0.154, 8.513, 10.129], [5.163, 4.008, 7.06], [7.666, 4.573, 6.104], [3.407, 2.57, 2.824], [3.87, 6.121, 2.475], [5.902, 4.435, 2.973], [1.941, 7.919, 3.597], [5.08, 4.5, 0.666], [6.194, 9.873, 4.987], [9.232, 2.647, 5.54], [8.899, 10.037, 8.815], [1.973, 5.086, 4.969], [9.763, 9.212, 3.174], [9.28, 0.702, 1.437], [9.374, 2.894, 10.423], [0.137, 6.0, 3.036], [0.268, 3.567, 8.447], [3.057, 9.12, 1.187], [3.403, 7.659, 9.541], [3.28, 0.054, 4.018], [2.527, 4.84, 8.344], [9.372, 7.57, 8.11], [8.733, 5.117, 8.65], [4.637, 1.648, 0.3], [0.476, 1.652, 4.003]], "Si": [[5.298, 5.599, 1.899], [3.703, 1.467, 9.528], [3.854, 8.995, 10.337], [9.267, 3.622, 8.961], [6.656, 0.866, 4.609], [6.805, 8.253, 0.933], [1.714, 3.877, 9.369], [8.639, 10.207, 2.63], [5.015, 2.449, 6.727], [9.231, 8.569, 9.427], [9.452, 2.063, 3.98], [8.711, 2.325, 1.311], [3.943, 1.547, 4.026], [7.877, 2.982, 6.417]], "Sr": [[0.525, 0.523, 9.376], [4.471, 8.585, 3.192], [4.8, 5.506, 8.915], [1.346, 10.228, 2.69], [1.695, 7.014, 1.282], [1.305, 2.665, 6.266], [4.368, 5.043, 4.962], [9.844, 9.575, 6.01], [8.327, 5.496, 3.464], [3.066, 9.916, 6.494], [1.271, 3.784, 2.47], [6.786, 0.577, 9.348], [1.277, 6.925, 8.362]], "Ta": [[5.452, 2.695, 1.768], [6.126, 8.362, 6.35], [8.379, 6.242, 7.007], [0.992, 6.644, 4.661]]}}, "structure_relaxed_by_dft": {"cubic_cell_side_angstrom": 10.551, "positions_angstrom": {"N": [[5.567, 1.472, 3.465], [9.253, 3.176, 2.689], [2.319, 2.323, 9.649], [6.38, 6.839, 1.705], [3.791, 2.106, 5.681], [7.074, 2.24, 1.086], [6.615, 1.9, 6.06], [8.281, 0.748, 3.938]], "O": [[3.43, 10.363, 9.422], [4.659, 7.554, 5.521], [9.907, 6.076, 5.812], [0.985, 0.407, 7.055], [1.211, 7.981, 6.142], [4.761, 1.71, 8.273], [6.581, 6.785, 7.549], [8.331, 2.689, 7.997], [7.911, 7.71, 5.67], [7.348, 9.431, 1.945], [1.322, 4.78, 0.129], [5.483, 9.003, 0.141], [7.951, 8.112, 10.316], [5.626, 9.466, 7.647], [0.124, 8.51, 10.077], [5.191, 4.009, 7.082], [7.681, 4.586, 6.148], [3.367, 2.583, 2.926], [3.867, 6.092, 2.49], [5.914, 4.418, 2.945], [1.979, 7.906, 3.567], [5.006, 4.453, 0.668], [6.254, 9.855, 5.004], [9.219, 2.674, 5.508], [8.891, 10.066, 8.785], [2.006, 5.154, 4.952], [9.799, 9.237, 3.152], [9.298, 0.716, 1.432], [9.328, 2.924, 10.437], [0.102, 6.038, 3.084], [0.289, 3.49, 8.49], [3.025, 9.119, 1.167], [3.372, 7.675, 9.509], [3.283, 0.042, 4.075], [2.522, 4.798, 8.319], [9.339, 7.631, 8.049], [8.804, 5.139, 8.667], [4.634, 1.576, 0.356], [0.467, 1.642, 4.013]], "Si": [[5.268, 5.561, 1.877], [3.716, 1.47, 9.571], [3.826, 8.997, 10.323], [9.288, 3.633, 8.963], [6.675, 0.85, 4.609], [6.79, 8.24, 0.908], [1.734, 3.876, 9.391], [8.652, 10.198, 2.609], [5.027, 2.45, 6.768], [9.209, 8.595, 9.386], [9.457, 2.072, 3.97], [8.718, 2.332, 1.327], [3.935, 1.542, 4.077], [7.886, 2.987, 6.422]], "Sr": [[0.519, 0.547, 9.332], [4.422, 8.531, 3.185], [4.82, 5.513, 8.927], [1.385, 10.27, 2.701], [1.606, 7.047, 1.256], [1.315, 2.68, 6.267], [4.383, 4.956, 4.927], [9.823, 9.601, 6.029], [8.316, 5.529, 3.411], [3.039, 9.904, 6.515], [1.303, 3.833, 2.477], [6.729, 0.483, 9.383], [1.245, 6.883, 8.298]], "Ta": [[5.442, 2.666, 1.787], [6.134, 8.32, 6.332], [8.4, 6.245, 6.994], [1.025, 6.695, 4.653]]}}, "run_times": ["a learned potential's quench at 7 K/ps in LAMMPS, 4 melts to a run, 4 runs (397 to 400 atoms): 3,220 to 4,303 s each on 4 vCPUs (AMD EPYC).", "a learned potential's quench of 6 small cells in LAMMPS (78 atoms): 233 s on 4 vCPUs (AMD EPYC).", "r²SCAN relaxation, 6 runs (76 to 80 atoms): 28 to 88 s each on 16 vCPUs (AMD EPYC).", "r²SCAN single point, 6 runs (76 to 80 atoms): 6 to 11 s each on 16 vCPUs (AMD EPYC).", "HSE06 single point, 6 runs (76 to 80 atoms): 14 to 69 s each on 16 vCPUs (AMD EPYC, Intel Xeon)."]}